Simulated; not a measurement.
{"material": "Fd-3m Si(100) on P2₁3 FeSi(100)", "family": "junctions of semiconductors and insulators", "design": {"substrate": "FeSi", "film": "Si", "fit": 1}, "method": "One abrupt interface between two stoichiometric slabs in vacuum, at 0 K, with the film strained to the substrate. Indices are on the axes of each space group's standard setting. Each crystal was relaxed beforehand in r²SCAN+rVV10 in VASP. The learned potential PET-MAD ranked its faces and endings, and with D3 chose the arrangement, and but for magnetic metals and some other magnets set the film's thinning and inner displacements and each slab's far face, which DFT holds as they are. r²SCAN+rVV10 in our DFT code (PAW, 480 eV, dipole correction) relaxed up to 6 Å on each side of the interface, and the same atoms of each slab alone, for up to three pairs of endings. The values are those of the pair with the highest work of separation less the cost of its two cuts, which is the potential's less what the bare slabs gain in DFT. Band edges are those of the unstrained bulk crystals in HSE06, plus any spin–orbit shift from r²SCAN in VASP, lined up by the atoms' potentials in each slab's middle, and followed to the interface along any field there.", "check_against_measurements": {"summary": "The valence offsets were compared with published measurements on 103 pairs, whatever face was measured, and the conduction offsets on 40, many of them derived from measured gaps. They were 0.91 and 0.93 eV off (root mean square). Half of the valence offsets were within 0.38 eV, but 19 missed by over 1 eV, and the worst by 3.9 eV. Sorted afterwards, those with a face that is said to be made neutral by a partly filled plane, or with a warning of a field, did no better than predicting no change, and those with a gap of over 6 eV were about 1.2 eV off. The work and the dipole are unchecked. About a fifth of the library was added after this comparison: most of its magnets, ordered alloys and semimetals, every crystal of over 24 atoms, and those with Pr, Nd or a noble gas.", "properties": {"valence offset": {"bar": "missed, with a mean error in a change of 0.92 eV, against a bar of 0.35 and 1.76 for predicting no change", "least_change_taken_as_resolved": "0.95 eV"}, "conduction offset": {"bar": "missed, with a mean error in a change of 0.70 eV, against a bar of 0.35 and 1.42 for predicting no change", "least_change_taken_as_resolved": "0.95 eV"}}}, "known_limit": "Our DFT code often warns that a k-mesh, which is shifted off Γ, lacks the crystal's symmetry. For 107 bulk crystals with that warning, the HSE06 gaps were within 0.1 eV of VASP's. Its effect on the slabs is untested.", "warnings": ["FeSi is taken to have no magnetic order, and so has no spin here, whether or not r²SCAN would give it a moment.", "Nothing tests how far the two crystals would react in time, or whether this interface could be grown. Other faces, endings or oxygen contents can give very different values."], "caution": "Some of these results are doubtful; see the notes after them.", "substrate": {"formula": "FeSi", "space_group": "P2_13", "lattice_lengths_A": [4.399, 4.399, 4.399], "face": "(100)", "cells_in_the_ending": 1, "outer_planes_before_relaxing": "FeSi, FeSi at 0.9 Å, FeSi at 2.2 Å", "on_the_relaxed_bare_face": "each element's outermost atom lies at a depth of 0.0 Å for Si and 0.0 Å for Fe", "hse06_gap_eV": 1.46, "r2scan_rvv10_gap_without_spin_orbit_coupling_eV": 0.33, "spin_orbit_coupling_included": false, "bare_ionisation_energy_eV": 5.31, "bare_electron_affinity_eV": 3.85}, "film": {"formula": "Si", "space_group": "Fd-3m", "lattice_lengths_A": [5.431, 5.431, 5.431], "face": "(100)", "cells_in_the_ending": 1, "outer_planes_before_relaxing": "Si, Si at 1.4 Å, Si at 2.7 Å", "note": "The lattice lengths are the unstrained crystal's, and the bare levels the strained film's.", "hse06_gap_eV": 1.12, "r2scan_rvv10_gap_without_spin_orbit_coupling_eV": 0.72, "spin_orbit_coupling_included": false, "bare_ionisation_energy_eV": 5.31, "bare_electron_affinity_eV": 4.19}, "fit": "5 cells of Si(100) on 4 of FeSi(100), with [031] along [010], in 77.4 Å² and 271 atoms; the film is strained by +2.5% and +2.5% in the plane and −2.1% along its normal", "values": {"valence_offset_eV": 0.19, "conduction_offset_eV": -0.15, "work_of_separation_J_per_m2": 3.12, "shortest_distance_across_A": 2.21, "interface_dipole_eV": 0.19, "alignment": "straddling (type I), with the lower conduction edge in Si and the higher valence edge in Si"}, "standard_errors": {}, "definitions": {"valence_offset_eV": "The film's valence edge less the substrate's.", "conduction_offset_eV": "The film's conduction edge less the substrate's.", "work_of_separation_J_per_m2": "The energy to part the interface into two relaxed slabs, with the film still strained.", "shortest_distance_across_A": "The shortest distance between an atom of the substrate and one of the film.", "interface_dipole_eV": "How far joining raises the film's levels against the substrate's, from where a common vacuum level puts them."}, "search": ["the learned potential PET-MAD, with D3's dispersion, relaxed 32 placings, and has a work of separation of 3.28 J/m² for this one", "FeSi ends, before relaxing and in one cell of its face, in FeSi, FeSi at 0.9 Å, FeSi at 2.2 Å", "Si ends, before relaxing and in one cell of its face, in Si, Si at 1.4 Å, Si at 2.7 Å", "the far face of Si, away from the interface, is capped with hydrogen, which the count of atoms includes"], "other_endings": [], "bonding": "shortest distance across 2.21 Å (Si–Fe, the film's atom first); contacts within 1.17 times their covalent radii and 0.7 Å of both atoms' shortest: Si–Fe 16.8 per nm² at 2.21–2.61 Å, Si–Si 2.6 per nm² at 2.38–2.47 Å", "structure": {"cell_A": [[8.797, 0.0, 0.0], [0.0, 8.797, 0.0], [0.0, 0.0, 60.48]], "symbols": "Fe Si Si Fe Fe Si Si Fe Fe Si Si Fe Fe Si Si Fe Fe Si Si Fe Fe Si Si Fe Fe Si Si Fe Fe Si Si Fe Fe Si Si Fe Fe Si Si Fe Fe Si Si Fe Fe Si Si Fe Fe Si Si Fe Fe Si Si Fe Fe Si Si Fe Fe Si Si Fe Fe Si Si Fe Fe Si Si Fe Fe Si Si Fe Fe Si Si Fe Fe Si Si Fe Fe Si Si Fe Fe Si Si Fe Fe Si Si Fe Fe Si Si Fe Fe Si Si Fe Fe Si Si Fe Fe Si Si Fe Fe Si Si Fe Fe Si Si Fe Fe Si Si Fe Fe Si Si Fe Fe Si Si Fe Fe Si Si Fe Fe Si Si Fe Fe Si Si Fe Fe Si Si Fe Fe Si Si Fe Fe Si Si Fe Fe Si Si Fe Fe Si Si Fe Fe Si Si Fe Fe Si Si Fe Fe Si Si Fe Si Si Si Si Si Si Si Si Si Si Si Si Si Si Si Si Si H H Si Si Si Si Si Si Si Si Si Si Si Si Si Si Si Si Si H H Si Si Si Si Si Si Si Si Si Si Si Si Si Si Si Si Si H H Si Si Si Si Si Si Si Si Si Si Si Si Si Si Si Si Si H H Si Si Si Si Si Si Si Si Si Si Si Si Si Si Si Si Si H H", "substrate_atoms": 176, "positions_from_the_learned_potential_A": [[1.69, 2.61, 7.04], [3.88, 1.78, 7.01], [1.8, 0.4, 7.68], [3.94, 3.94, 7.89], [0.48, 1.69, 9.12], [2.6, 2.6, 9.15], [0.4, 3.99, 9.98], [2.69, 0.49, 10.07], [1.71, 2.69, 11.27], [3.99, 1.8, 11.37], [1.8, 0.4, 12.16], [3.9, 3.9, 12.26], [0.5, 1.7, 13.46], [2.6, 2.6, 13.56], [0.4, 4.0, 14.36], [2.7, 0.5, 14.46], [1.7, 2.7, 15.66], [4.0, 1.8, 15.76], [1.8, 0.4, 16.56], [3.9, 3.9, 16.66], [0.5, 1.7, 17.86], [2.6, 2.6, 17.96], [0.4, 4.0, 18.76], [2.7, 0.5, 18.86], [1.7, 2.7, 20.06], [4.0, 1.8, 20.16], [1.8, 0.4, 20.96], [3.9, 3.9, 21.06], [0.5, 1.7, 22.26], [2.6, 2.6, 22.36], [0.4, 4.0, 23.16], [2.7, 0.5, 23.25], [1.7, 2.7, 24.46], [4.0, 1.8, 24.56], [1.8, 0.41, 25.36], [3.89, 3.9, 25.45], [0.51, 1.71, 26.67], [2.6, 2.61, 26.79], [0.41, 3.97, 27.57], [2.68, 0.48, 27.64], [1.72, 2.63, 28.95], [3.99, 1.79, 28.99], [1.71, 0.4, 29.77], [3.83, 3.97, 29.73], [1.69, 7.01, 7.04], [3.88, 6.18, 7.01], [1.8, 4.8, 7.68], [3.94, 8.34, 7.89], [0.48, 6.09, 9.12], [2.6, 7.0, 9.15], [0.4, 8.39, 9.98], [2.69, 4.89, 10.07], [1.71, 7.09, 11.27], [3.99, 6.2, 11.37], [1.8, 4.8, 12.16], [3.9, 8.3, 12.26], [0.5, 6.1, 13.46], [2.6, 7.0, 13.56], [0.4, 8.4, 14.36], [2.7, 4.9, 14.46], [1.7, 7.09, 15.66], [4.0, 6.2, 15.76], [1.8, 4.8, 16.56], [3.9, 8.3, 16.66], [0.5, 6.1, 17.86], [2.6, 7.0, 17.96], [0.4, 8.4, 18.76], [2.7, 4.9, 18.86], [1.7, 7.09, 20.06], [4.0, 6.2, 20.16], [1.8, 4.8, 20.96], [3.9, 8.3, 21.06], [0.5, 6.1, 22.26], [2.6, 7.0, 22.36], [0.4, 8.4, 23.16], [2.7, 4.9, 23.25], [1.7, 7.09, 24.46], [4.0, 6.2, 24.56], [1.79, 4.8, 25.36], [3.9, 8.3, 25.44], [0.49, 6.11, 26.66], [2.6, 7.01, 26.76], [0.41, 8.38, 27.56], [2.66, 4.91, 27.61], [1.65, 7.06, 28.9], [3.94, 6.2, 29.05], [1.67, 4.85, 29.72], [4.02, 8.4, 29.83], [6.09, 2.61, 7.04], [8.28, 1.78, 7.01], [6.2, 0.4, 7.68], [8.34, 3.94, 7.89], [4.88, 1.69, 9.12], [7.0, 2.6, 9.15], [4.8, 3.99, 9.98], [7.09, 0.49, 10.07], [6.1, 2.69, 11.27], [8.39, 1.8, 11.37], [6.2, 0.4, 12.16], [8.3, 3.9, 12.26], [4.9, 1.7, 13.46], [7.0, 2.6, 13.56], [4.8, 4.0, 14.36], [7.09, 0.5, 14.46], [6.1, 2.7, 15.66], [8.4, 1.8, 15.76], [6.2, 0.4, 16.56], [8.3, 3.9, 16.66], [4.9, 1.7, 17.86], [7.0, 2.6, 17.96], [4.8, 4.0, 18.76], [7.09, 0.5, 18.86], [6.1, 2.7, 20.06], [8.4, 1.8, 20.16], [6.2, 0.4, 20.96], [8.3, 3.9, 21.06], [4.9, 1.7, 22.26], [7.0, 2.6, 22.36], [4.8, 4.0, 23.16], [7.09, 0.5, 23.25], [6.1, 2.7, 24.46], [8.4, 1.8, 24.56], [6.2, 0.41, 25.35], [8.31, 3.9, 25.44], [4.9, 1.71, 26.64], [7.01, 2.6, 26.74], [4.79, 3.99, 27.53], [7.13, 0.5, 27.61], [6.12, 2.69, 28.83], [8.43, 1.75, 29.07], [6.07, 0.57, 29.57], [8.22, 3.97, 29.79], [6.09, 7.01, 7.04], [8.28, 6.18, 7.01], [6.2, 4.8, 7.68], [8.34, 8.34, 7.89], [4.88, 6.09, 9.12], [7.0, 7.0, 9.15], [4.8, 8.39, 9.98], [7.09, 4.89, 10.07], [6.1, 7.09, 11.27], [8.39, 6.2, 11.37], [6.2, 4.8, 12.16], [8.3, 8.3, 12.26], [4.9, 6.1, 13.46], [7.0, 7.0, 13.56], [4.8, 8.4, 14.36], [7.09, 4.9, 14.46], [6.1, 7.09, 15.66], [8.4, 6.2, 15.76], [6.2, 4.8, 16.56], [8.3, 8.3, 16.66], [4.9, 6.1, 17.86], [7.0, 7.0, 17.96], [4.8, 8.4, 18.76], [7.09, 4.9, 18.86], [6.1, 7.09, 20.06], [8.4, 6.2, 20.16], [6.2, 4.8, 20.96], [8.3, 8.3, 21.06], [4.9, 6.1, 22.26], [7.0, 7.0, 22.36], [4.8, 8.4, 23.16], [7.09, 4.9, 23.25], [6.1, 7.09, 24.46], [8.4, 6.2, 24.56], [6.19, 4.8, 25.34], [8.31, 8.31, 25.44], [4.89, 6.11, 26.64], [7.01, 7.0, 26.7], [4.8, 8.39, 27.53], [7.08, 4.88, 27.57], [6.09, 7.03, 28.78], [8.31, 6.19, 28.95], [6.07, 4.91, 29.65], [8.15, 8.29, 29.95], [0.91, 5.69, 52.12], [2.81, 5.09, 50.85], [1.93, 3.32, 49.52], [0.16, 4.18, 48.19], [1.04, 5.94, 46.86], [2.8, 5.06, 45.53], [1.92, 3.3, 44.2], [0.16, 4.18, 42.87], [1.04, 5.94, 41.55], [2.8, 5.06, 40.22], [1.92, 3.3, 38.89], [0.16, 4.18, 37.56], [1.04, 5.94, 36.23], [2.73, 4.97, 34.89], [1.66, 3.5, 33.3], [0.0, 4.64, 31.93], [0.78, 6.86, 31.1], [1.19, 6.23, 53.47], [0.26, 4.38, 52.37], [2.67, 0.41, 52.12], [4.57, 8.61, 50.85], [3.69, 6.84, 49.52], [1.92, 7.7, 48.19], [2.8, 0.66, 46.86], [4.56, 8.58, 45.53], [3.68, 6.82, 44.2], [1.92, 7.7, 42.87], [2.8, 0.66, 41.55], [4.56, 8.58, 40.22], [3.68, 6.82, 38.89], [1.92, 7.7, 37.56], [2.8, 0.66, 36.23], [4.59, 8.57, 34.95], [3.65, 6.77, 33.8], [2.13, 7.98, 32.59], [3.66, 0.73, 31.74], [2.95, 0.95, 53.47], [2.02, 7.9, 52.37], [6.19, 7.44, 52.12], [8.09, 6.85, 50.85], [7.21, 5.08, 49.52], [5.44, 5.94, 48.19], [6.32, 7.7, 46.86], [8.08, 6.82, 45.53], [7.2, 5.06, 44.2], [5.44, 5.94, 42.87], [6.32, 7.7, 41.55], [8.08, 6.82, 40.22], [7.2, 5.06, 38.89], [5.44, 5.94, 37.56], [6.32, 7.7, 36.23], [8.11, 6.88, 34.95], [7.27, 5.11, 33.68], [5.41, 5.88, 32.62], [5.88, 7.44, 30.97], [6.47, 7.99, 53.47], [5.53, 6.14, 52.37], [7.95, 2.17, 52.12], [1.05, 1.57, 50.85], [0.17, 8.6, 49.52], [7.2, 0.66, 48.19], [8.08, 2.42, 46.86], [1.04, 1.54, 45.53], [0.16, 8.58, 44.2], [7.2, 0.66, 42.87], [8.08, 2.42, 41.55], [1.04, 1.54, 40.22], [0.16, 8.58, 38.89], [7.2, 0.66, 37.56], [8.08, 2.42, 36.23], [1.05, 1.7, 34.86], [0.2, 8.69, 33.69], [7.44, 0.51, 32.01], [6.97, 2.71, 31.12], [8.23, 2.71, 53.47], [7.29, 0.86, 52.37], [4.43, 3.93, 52.12], [6.33, 3.33, 50.85], [5.45, 1.57, 49.52], [3.68, 2.42, 48.19], [4.56, 4.18, 46.86], [6.32, 3.3, 45.53], [5.44, 1.54, 44.2], [3.68, 2.42, 42.87], [4.56, 4.18, 41.55], [6.32, 3.3, 40.22], [5.44, 1.54, 38.89], [3.68, 2.42, 37.56], [4.56, 4.18, 36.23], [6.31, 3.21, 34.81], [5.49, 1.27, 33.34], [2.67, 2.78, 31.27], [4.94, 3.84, 31.62], [4.71, 4.47, 53.47], [3.77, 2.62, 52.37]], "relaxed_positions_A": [[1.69, 2.61, 7.04], [3.88, 1.78, 7.01], [1.8, 0.4, 7.68], [3.94, 3.94, 7.89], [0.48, 1.69, 9.12], [2.6, 2.6, 9.15], [0.4, 3.99, 9.98], [2.69, 0.49, 10.07], [1.71, 2.69, 11.27], [3.99, 1.8, 11.37], [1.8, 0.4, 12.16], [3.9, 3.9, 12.26], [0.5, 1.7, 13.46], [2.6, 2.6, 13.56], [0.4, 4.0, 14.36], [2.7, 0.5, 14.46], [1.7, 2.7, 15.66], [4.0, 1.8, 15.76], [1.8, 0.4, 16.56], [3.9, 3.9, 16.66], [0.5, 1.7, 17.86], [2.6, 2.6, 17.96], [0.4, 4.0, 18.76], [2.7, 0.5, 18.86], [1.7, 2.7, 20.06], [4.0, 1.8, 20.16], [1.8, 0.4, 20.96], [3.9, 3.9, 21.06], [0.5, 1.7, 22.26], [2.6, 2.6, 22.36], [0.4, 4.0, 23.16], [2.7, 0.5, 23.25], [1.7, 2.7, 24.46], [4.0, 1.8, 24.56], [1.8, 0.4, 25.37], [3.89, 3.9, 25.45], [0.51, 1.71, 26.67], [2.6, 2.61, 26.79], [0.4, 3.98, 27.58], [2.68, 0.49, 27.64], [1.72, 2.64, 28.94], [4.0, 1.78, 28.99], [1.72, 0.4, 29.77], [3.82, 3.94, 29.74], [1.69, 7.01, 7.04], [3.88, 6.18, 7.01], [1.8, 4.8, 7.68], [3.94, 8.34, 7.89], [0.48, 6.09, 9.12], [2.6, 7.0, 9.15], [0.4, 8.39, 9.98], [2.69, 4.89, 10.07], [1.71, 7.09, 11.27], [3.99, 6.2, 11.37], [1.8, 4.8, 12.16], [3.9, 8.3, 12.26], [0.5, 6.1, 13.46], [2.6, 7.0, 13.56], [0.4, 8.4, 14.36], [2.7, 4.9, 14.46], [1.7, 7.09, 15.66], [4.0, 6.2, 15.76], [1.8, 4.8, 16.56], [3.9, 8.3, 16.66], [0.5, 6.1, 17.86], [2.6, 7.0, 17.96], [0.4, 8.4, 18.76], [2.7, 4.9, 18.86], [1.7, 7.09, 20.06], [4.0, 6.2, 20.16], [1.8, 4.8, 20.96], [3.9, 8.3, 21.06], [0.5, 6.1, 22.26], [2.6, 7.0, 22.36], [0.4, 8.4, 23.16], [2.7, 4.9, 23.25], [1.7, 7.09, 24.46], [4.0, 6.2, 24.56], [1.79, 4.8, 25.36], [3.9, 8.3, 25.45], [0.49, 6.1, 26.66], [2.59, 7.01, 26.77], [0.41, 8.38, 27.57], [2.66, 4.91, 27.63], [1.65, 7.05, 28.91], [3.93, 6.2, 29.06], [1.64, 4.84, 29.73], [4.02, 8.4, 29.84], [6.09, 2.61, 7.04], [8.28, 1.78, 7.01], [6.2, 0.4, 7.68], [8.34, 3.94, 7.89], [4.88, 1.69, 9.12], [7.0, 2.6, 9.15], [4.8, 3.99, 9.98], [7.09, 0.49, 10.07], [6.1, 2.69, 11.27], [8.39, 1.8, 11.37], [6.2, 0.4, 12.16], [8.3, 3.9, 12.26], [4.9, 1.7, 13.46], [7.0, 2.6, 13.56], [4.8, 4.0, 14.36], [7.09, 0.5, 14.46], [6.1, 2.7, 15.66], [8.4, 1.8, 15.76], [6.2, 0.4, 16.56], [8.3, 3.9, 16.66], [4.9, 1.7, 17.86], [7.0, 2.6, 17.96], [4.8, 4.0, 18.76], [7.09, 0.5, 18.86], [6.1, 2.7, 20.06], [8.4, 1.8, 20.16], [6.2, 0.4, 20.96], [8.3, 3.9, 21.06], [4.9, 1.7, 22.26], [7.0, 2.6, 22.36], [4.8, 4.0, 23.16], [7.09, 0.5, 23.25], [6.1, 2.7, 24.46], [8.4, 1.8, 24.56], [6.2, 0.4, 25.36], [8.31, 3.9, 25.45], [4.89, 1.7, 26.65], [7.02, 2.6, 26.74], [4.78, 4.0, 27.55], [7.13, 0.5, 27.62], [6.13, 2.68, 28.83], [8.43, 1.72, 29.09], [6.06, 0.56, 29.57], [8.22, 3.95, 29.78], [6.09, 7.01, 7.04], [8.28, 6.18, 7.01], [6.2, 4.8, 7.68], [8.34, 8.34, 7.89], [4.88, 6.09, 9.12], [7.0, 7.0, 9.15], [4.8, 8.39, 9.98], [7.09, 4.89, 10.07], [6.1, 7.09, 11.27], [8.39, 6.2, 11.37], [6.2, 4.8, 12.16], [8.3, 8.3, 12.26], [4.9, 6.1, 13.46], [7.0, 7.0, 13.56], [4.8, 8.4, 14.36], [7.09, 4.9, 14.46], [6.1, 7.09, 15.66], [8.4, 6.2, 15.76], [6.2, 4.8, 16.56], [8.3, 8.3, 16.66], [4.9, 6.1, 17.86], [7.0, 7.0, 17.96], [4.8, 8.4, 18.76], [7.09, 4.9, 18.86], [6.1, 7.09, 20.06], [8.4, 6.2, 20.16], [6.2, 4.8, 20.96], [8.3, 8.3, 21.06], [4.9, 6.1, 22.26], [7.0, 7.0, 22.36], [4.8, 8.4, 23.16], [7.09, 4.9, 23.25], [6.1, 7.09, 24.46], [8.4, 6.2, 24.56], [6.19, 4.8, 25.35], [8.31, 8.31, 25.44], [4.88, 6.1, 26.64], [7.0, 7.0, 26.72], [4.79, 8.38, 27.54], [7.08, 4.89, 27.6], [6.09, 7.04, 28.8], [8.32, 6.17, 28.98], [6.05, 4.9, 29.66], [8.13, 8.27, 29.97], [0.91, 5.69, 52.18], [2.81, 5.09, 50.91], [1.93, 3.32, 49.58], [0.16, 4.18, 48.25], [1.04, 5.94, 46.93], [2.8, 5.06, 45.6], [1.92, 3.3, 44.27], [0.16, 4.18, 42.94], [1.04, 5.94, 41.61], [2.8, 5.06, 40.28], [1.92, 3.3, 38.95], [0.16, 4.18, 37.62], [1.04, 5.94, 36.29], [2.72, 4.95, 34.96], [1.66, 3.5, 33.35], [0.01, 4.68, 31.92], [0.85, 6.9, 31.12], [1.19, 6.23, 53.53], [0.25, 4.38, 52.44], [2.67, 0.41, 52.18], [4.57, 8.61, 50.91], [3.69, 6.84, 49.58], [1.92, 7.7, 48.25], [2.8, 0.66, 46.93], [4.56, 8.58, 45.6], [3.68, 6.82, 44.27], [1.92, 7.7, 42.94], [2.8, 0.66, 41.61], [4.56, 8.58, 40.28], [3.68, 6.82, 38.95], [1.92, 7.7, 37.62], [2.8, 0.66, 36.29], [4.59, 8.58, 35.02], [3.65, 6.77, 33.9], [2.12, 7.99, 32.7], [3.62, 0.71, 31.77], [2.95, 0.95, 53.53], [2.01, 7.9, 52.44], [6.19, 7.44, 52.18], [8.09, 6.85, 50.91], [7.21, 5.08, 49.58], [5.44, 5.94, 48.25], [6.32, 7.7, 46.93], [8.08, 6.82, 45.6], [7.2, 5.06, 44.27], [5.44, 5.94, 42.94], [6.32, 7.7, 41.61], [8.08, 6.82, 40.28], [7.2, 5.06, 38.95], [5.44, 5.94, 37.62], [6.32, 7.7, 36.29], [8.1, 6.86, 35.01], [7.27, 5.1, 33.7], [5.4, 5.92, 32.66], [5.87, 7.46, 30.99], [6.47, 7.99, 53.53], [5.53, 6.14, 52.44], [7.95, 2.17, 52.18], [1.05, 1.57, 50.91], [0.17, 8.6, 49.58], [7.2, 0.66, 48.25], [8.08, 2.42, 46.93], [1.04, 1.54, 45.6], [0.16, 8.58, 44.27], [7.2, 0.66, 42.94], [8.08, 2.42, 41.61], [1.04, 1.54, 40.28], [0.16, 8.58, 38.95], [7.2, 0.66, 37.62], [8.08, 2.42, 36.29], [1.06, 1.7, 34.92], [0.17, 8.69, 33.77], [7.44, 0.52, 32.06], [7.0, 2.71, 31.15], [8.23, 2.71, 53.53], [7.29, 0.86, 52.44], [4.43, 3.93, 52.18], [6.33, 3.33, 50.91], [5.45, 1.57, 49.58], [3.68, 2.42, 48.25], [4.56, 4.18, 46.93], [6.32, 3.3, 45.6], [5.44, 1.54, 44.27], [3.68, 2.42, 42.94], [4.56, 4.18, 41.61], [6.32, 3.3, 40.28], [5.44, 1.54, 38.95], [3.68, 2.42, 37.62], [4.56, 4.18, 36.29], [6.3, 3.2, 34.85], [5.48, 1.26, 33.38], [2.66, 2.79, 31.28], [4.97, 3.88, 31.62], [4.71, 4.47, 53.53], [3.77, 2.62, 52.44]], "largest_force_eV_per_A": 0.022}, "notes_on_the_results": {"warnings": ["Alone, the slab of FeSi has states deep in its gap, as a face that isn't fully reconstructed does. Its bare levels, the dipole and the work may therefore be far from a real surface's, and so may the line-up where the crystals hardly bond.", "The joined cell has next to no gap in r²SCAN, so the offsets depend on how the states there are filled.", "The joined cell has rearranged, moving an atom of Si in Si by 1.5 Å, and another search could end elsewhere."]}, "run_times": ["structure search with the learned potential PET-MAD and D3 (271 atoms): 677 s on 16 vCPUs (Intel Xeon).", "r²SCAN+rVV10 potentials and edges of a bulk crystal in our DFT code, 2 runs (2 to 8 atoms): 5 to 6 s each on 16 vCPUs (AMD EPYC, Intel Xeon).", "HSE06 band edges of a bulk crystal in our DFT code, 2 runs (2 to 8 atoms): 6 to 10 s each on 16 vCPUs (AMD EPYC, Intel Xeon).", "r²SCAN+rVV10 relaxation of a slab in our DFT code, 3 runs (95 to 271 atoms): 91 to 1,254 s each on 16 vCPUs (Intel Xeon).", "r²SCAN+rVV10 single point of a slab in our DFT code (271 atoms): 497 s on 60 vCPUs (Intel Xeon).", "r²SCAN+rVV10 single point of a slab in our DFT code, 2 runs (95 to 176 atoms): 58 to 931 s each on 16 vCPUs (Intel Xeon)."]}